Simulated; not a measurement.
{"series": "Thermal ALD from Mo(N(CH3)2)4 and N2H4", "what_changes": "the film or its face", "about": "These values are gathered from the members' own records, and the series may have further members that aren't given here. A pair of members is compared in the methods that have both. The methods disagree on it if two put it in opposite orders, each by more than any stated margin, and it's otherwise too close to tell if one is within that margin. Signs are counted likewise. A percentage is null where the mean size is within the margin. Agreement between methods doesn't show that they're right.", "quantities": [{"quantity": "the lowest temperature at which one dose of the precursor by itself leaves a C atom a nm² in broken ligands, in K", "methods_and_checks": ["Our own mean-field simulations of thermal ALD on one face of the film, every 25 °C from 50 to 650 °C, with rate constants from plane-wave DFT: rev-vdW-DF2's structures and vibrations, and each functional's single points. Doses are 10 Pa of the precursor for 2 s and 100 Pa of each co-reactant for 10 s. optB88-vdW is close kin to rev-vdW-DF2, and RPBE has no dispersion, which can give a molecule a false barrier to landing. The model has only the film's own surface and buries free carbon only where a quantity says so, so it can miss the decomposition that ends a real window. It assumes that by-products never return, so that an uphill cycle can run, that a dose of Si or B limits itself, and that just one layer of a compound film can react in a cycle, and mixes freely. It also assumes that H and a co-reactant's own species don't crowd the precursor's, though in DFT's layers they do. Many windows rest on that, so a note gives rev-vdW-DF2's value with shared crowding where it differs. Each cycle has its own list of steps, whose choice can change a carbon-bearing precursor's growth hundreds of times, and decide whether there is any. A full layer can jam, since a step's products need their whole size in it, which can give a false lack of growth. Growth can be very sensitive to those sizes: making one residue 7% smaller cut one cycle's a hundredfold, and giving fragments that differ only in H their own sizes, in place of one, moved some onsets by over 200 K, in several functionals alike. Growth counts as the film's where it's near its composition, the precursor doesn't go on depositing with its residues, and no one foreign solid stays favoured, with over one atom a nm² of its foreign elements on the face, through all the doses (in unlimited growth, the precursor's) of the last cycle, or of most of the last ones where they swing. One usually is after some dose, so a real film may be impure. Growth doesn't count as self-limited where a longer dose of the precursor, or of a co-reactant with Al or Zn, was found to raise the deposit steeply, to several layers. All four functionals put every checked deposition from a halide, a carbonyl or RuO4 too far uphill, by about half of its enthalpy's mean size, so a lack of growth, or etching, may be false even where they agree. This model missed our pass mark against published processes (70% of each outcome right, and temperatures within 50 K, better than guessing their median and 75% in order). So did an earlier version, whose cases guided its changes. It ran at its own doses, on flat faces, and is fitted to no case, but wasn't built blind to any. Growth counted, self-limited or not, at any temperature that the paper tried, unless one foreign solid stayed favoured. The figures are rev-vdW-DF2's. Its new cases are too few for a pass. Of 6 processes that grew the metal, it grew it in 3, but all of those are just old cases with one more dose. In 6 that grew an oxide or a nitride, it grew no metal, but nothing else either. For 7 precursors, its temperatures of decomposition were a mean 219 K from the published ones (42% of the absolute temperature; +162 K with its sign), or 120 K (23%; +40 K) if their carbon can become graphite, against 85 K for guessing their median. Many of the published ones are only upper bounds, and one is disputed. On the old cases, which are no test of the changes, it grew the metal in 19 of the 24 that did (RPBE in 4, and rev-vdW-DF2 in 2 if every adsorbate crowds every other), and wrongly in 3 of the 11 that didn't. It was off by 78 K (16%; +58 K) in 18 lowest reported temperatures of growth, against 47 K for guessing, and by 267 K (50%; +255 K) in 8 of decomposition, or 126 K (24%; +37 K) with graphite, against 86 K. Temperatures outside 50 to 650 °C count as those ends, and without graphite 9 of the 15 precursors didn't decompose below 650 °C. Most of the processes that grew the metal burn the ligands of Ru, Rh or Ir, and none confirms the model's growth from a chloride, or of a silicide or an aluminide. The model also missed our pass mark on published processes for Co, Cu, Ni, Pt, W and four nitrides, with no silicide or aluminide among them. They were listed beforehand, but the model was then changed after runs on closely related cycles, and a few weren't calculated. In rev-vdW-DF2 it grew the metal in 13 of 15 that did (7 if every adsorbate crowds every other, and 4 in RPBE), though two of those were only a Cu precursor's own decomposition. The count stayed at 13 until more of nitrogen's steps were added, which made it 14, but that came after these results had been seen, so the gain is no test. It grew the metal in just 2 of 12 more that had been set aside as poorer tests. It grew a conducting nitride in 2 of 10 that did, and only from 450 °C. Of 28 that gave an oxide, another nitride or nothing, it wrongly grew the conductor in 11 (4 with that crowding), and nothing in 14. With O₂ or O₃ as the only co-reactant, all 12 processes of Co, Cu, Ni and W really gave oxides, but it gave the metal in 7. It was off by a mean 122 K (23% of the absolute temperature; +89 K with its sign) in 11 lowest reported temperatures of growth, most of all on the nitrides, against 79 K for guessing their median. In 11 temperatures of decomposition, many only bounds and none on Cu or Ni, it was off by 264 K (51%; +264 K), or 135 K (26%; +84 K) with graphite, against 66 K. Those figures count as 650 °C the 2 that didn't grow below that, and the 7 that didn't decompose (1 with graphite)."], "members": [{"member": "Mo(110)", "note": "Perhaps lower in rev-vdW-DF2, r²SCAN+rVV10, optB88-vdW and RPBE. The precursor's carbon has no sink in the model's main runs, so any that stays shuts the face, and limits the growth by assumption. A lack of deposition by the precursor alone, or a window's upper end, is therefore no sign that it's stable. In the other limit, if its carbon can also become graphite with no barrier, which may be too easy, the precursor alone first goes on depositing at 525 °C in rev-vdW-DF2. Only bare C atoms and chains become graphite, so any other fragments can jam the face, and delay that by over 100 K. Near or below the simulated amounts of C*, CN*, NH* and N*, DFT's layers rebuild the face or react, so their saturation is unsure, and a real face may go on reacting.", "rev-vdW-DF2": 323.0, "r²SCAN+rVV10": 323.0, "optB88-vdW": 323.0, "RPBE": 323.0}, {"member": "Mo(111)", "note": "Perhaps lower in rev-vdW-DF2, r²SCAN+rVV10, optB88-vdW and RPBE. The precursor's carbon has no sink in the model's main runs, so any that stays shuts the face, and limits the growth by assumption. A lack of deposition by the precursor alone, or a window's upper end, is therefore no sign that it's stable. In the other limit, if its carbon can also become graphite with no barrier, which may be too easy, the precursor alone first goes on depositing at 225 °C in rev-vdW-DF2. Only bare C atoms and chains become graphite, so any other fragments can jam the face, and delay that by over 100 K. Near or below the simulated amounts of N*, DFT's layers rebuild the face or react, so their saturation is unsure, and a real face may go on reacting.", "rev-vdW-DF2": 323.0, "r²SCAN+rVV10": 323.0, "optB88-vdW": 323.0, "RPBE": 323.0}, {"member": "Mo(321)", "note": "Perhaps lower in rev-vdW-DF2, r²SCAN+rVV10, optB88-vdW and RPBE. In the model all sites are alike, and each fragment and top has the best place that was found, so on this face every site can act as the step's edge, and the terraces have no paths of their own. The precursor's carbon has no sink in the model's main runs, so any that stays shuts the face, and limits the growth by assumption. A lack of deposition by the precursor alone, or a window's upper end, is therefore no sign that it's stable. In the other limit, if its carbon can also become graphite with no barrier, which may be too easy, the precursor alone first goes on depositing at 300 °C in rev-vdW-DF2. Only bare C atoms and chains become graphite, so any other fragments can jam the face, and delay that by over 100 K. Near or below the simulated amounts of C* and N*, DFT's layers rebuild the face or react, so their saturation is unsure, and a real face may go on reacting.", "rev-vdW-DF2": 323.0, "r²SCAN+rVV10": 323.0, "optB88-vdW": 323.0, "RPBE": 323.0}, {"member": "β-Mo₂N(001)", "note": "Perhaps lower in rev-vdW-DF2, r²SCAN+rVV10, optB88-vdW and RPBE. On a nitride the model has only some of the states through which a real cycle may run, and the metal has to lose its halogens and organic ligands before it joins the film. That can decide the outcome, so a lack of growth may be false. The precursor's carbon has no sink in the model's main runs, so any that stays shuts the face, and limits the growth by assumption. A lack of deposition by the precursor alone, or a window's upper end, is therefore no sign that it's stable. In the other limit, if its carbon can also become graphite with no barrier, which may be too easy, the precursor alone first goes on depositing at 300 °C in rev-vdW-DF2. Only bare C atoms and chains become graphite, so any other fragments can jam the face, and delay that by over 100 K. Near or below the simulated amounts of C* and N*, DFT's layers rebuild the face or react, so their saturation is unsure, and a real face may go on reacting.", "rev-vdW-DF2": 323.0, "r²SCAN+rVV10": 323.0, "optB88-vdW": 323.0, "RPBE": 323.0}], "agreement": {"margin": 25.0, "all methods but RPBE": {"on_each_member's_sign": {"agree": 4, "disagree": 0}, "on_each_pair's_order": {"agree": 0, "disagree": 0, "too_close_to_tell": 6}}, "all methods": {"on_each_member's_sign": {"agree": 4, "disagree": 0}, "on_each_pair's_order": {"agree": 0, "disagree": 0, "too_close_to_tell": 6}}, "r²SCAN+rVV10 against rev-vdW-DF2": {"on_each_member's_sign": {"agree": 4, "disagree": 0}, "on_each_pair's_order": {"agree": 0, "disagree": 0, "too_close_to_tell": 6}, "mean_difference": 0.0, "mean_absolute_difference_as_percent_of_the_mean_size": 0.0, "mean_absolute_difference_in_changes_between_members_as_percent_of_their_mean_size": null}, "optB88-vdW against rev-vdW-DF2": {"on_each_member's_sign": {"agree": 4, "disagree": 0}, "on_each_pair's_order": {"agree": 0, "disagree": 0, "too_close_to_tell": 6}, "mean_difference": 0.0, "mean_absolute_difference_as_percent_of_the_mean_size": 0.0, "mean_absolute_difference_in_changes_between_members_as_percent_of_their_mean_size": null}, "RPBE against rev-vdW-DF2": {"on_each_member's_sign": {"agree": 4, "disagree": 0}, "on_each_pair's_order": {"agree": 0, "disagree": 0, "too_close_to_tell": 6}, "mean_difference": 0.0, "mean_absolute_difference_as_percent_of_the_mean_size": 0.0, "mean_absolute_difference_in_changes_between_members_as_percent_of_their_mean_size": null}}}, {"quantity": "the lowest temperature at which the precursor by itself goes on depositing if its carbon can also become graphite with no barrier, in K", "methods_and_checks": ["Our own mean-field simulations of thermal ALD on one face of the film, every 25 °C from 50 to 650 °C, with rate constants from plane-wave DFT: rev-vdW-DF2's structures and vibrations, and each functional's single points. Doses are 10 Pa of the precursor for 2 s and 100 Pa of each co-reactant for 10 s. optB88-vdW is close kin to rev-vdW-DF2, and RPBE has no dispersion, which can give a molecule a false barrier to landing. The model has only the film's own surface and buries free carbon only where a quantity says so, so it can miss the decomposition that ends a real window. It assumes that by-products never return, so that an uphill cycle can run, that a dose of Si or B limits itself, and that just one layer of a compound film can react in a cycle, and mixes freely. It also assumes that H and a co-reactant's own species don't crowd the precursor's, though in DFT's layers they do. Many windows rest on that, so a note gives rev-vdW-DF2's value with shared crowding where it differs. Each cycle has its own list of steps, whose choice can change a carbon-bearing precursor's growth hundreds of times, and decide whether there is any. A full layer can jam, since a step's products need their whole size in it, which can give a false lack of growth. Growth can be very sensitive to those sizes: making one residue 7% smaller cut one cycle's a hundredfold, and giving fragments that differ only in H their own sizes, in place of one, moved some onsets by over 200 K, in several functionals alike. Growth counts as the film's where it's near its composition, the precursor doesn't go on depositing with its residues, and no one foreign solid stays favoured, with over one atom a nm² of its foreign elements on the face, through all the doses (in unlimited growth, the precursor's) of the last cycle, or of most of the last ones where they swing. One usually is after some dose, so a real film may be impure. Growth doesn't count as self-limited where a longer dose of the precursor, or of a co-reactant with Al or Zn, was found to raise the deposit steeply, to several layers. All four functionals put every checked deposition from a halide, a carbonyl or RuO4 too far uphill, by about half of its enthalpy's mean size, so a lack of growth, or etching, may be false even where they agree. This model missed our pass mark against published processes (70% of each outcome right, and temperatures within 50 K, better than guessing their median and 75% in order). So did an earlier version, whose cases guided its changes. It ran at its own doses, on flat faces, and is fitted to no case, but wasn't built blind to any. Growth counted, self-limited or not, at any temperature that the paper tried, unless one foreign solid stayed favoured. The figures are rev-vdW-DF2's. Its new cases are too few for a pass. Of 6 processes that grew the metal, it grew it in 3, but all of those are just old cases with one more dose. In 6 that grew an oxide or a nitride, it grew no metal, but nothing else either. For 7 precursors, its temperatures of decomposition were a mean 219 K from the published ones (42% of the absolute temperature; +162 K with its sign), or 120 K (23%; +40 K) if their carbon can become graphite, against 85 K for guessing their median. Many of the published ones are only upper bounds, and one is disputed. On the old cases, which are no test of the changes, it grew the metal in 19 of the 24 that did (RPBE in 4, and rev-vdW-DF2 in 2 if every adsorbate crowds every other), and wrongly in 3 of the 11 that didn't. It was off by 78 K (16%; +58 K) in 18 lowest reported temperatures of growth, against 47 K for guessing, and by 267 K (50%; +255 K) in 8 of decomposition, or 126 K (24%; +37 K) with graphite, against 86 K. Temperatures outside 50 to 650 °C count as those ends, and without graphite 9 of the 15 precursors didn't decompose below 650 °C. Most of the processes that grew the metal burn the ligands of Ru, Rh or Ir, and none confirms the model's growth from a chloride, or of a silicide or an aluminide. The model also missed our pass mark on published processes for Co, Cu, Ni, Pt, W and four nitrides, with no silicide or aluminide among them. They were listed beforehand, but the model was then changed after runs on closely related cycles, and a few weren't calculated. In rev-vdW-DF2 it grew the metal in 13 of 15 that did (7 if every adsorbate crowds every other, and 4 in RPBE), though two of those were only a Cu precursor's own decomposition. The count stayed at 13 until more of nitrogen's steps were added, which made it 14, but that came after these results had been seen, so the gain is no test. It grew the metal in just 2 of 12 more that had been set aside as poorer tests. It grew a conducting nitride in 2 of 10 that did, and only from 450 °C. Of 28 that gave an oxide, another nitride or nothing, it wrongly grew the conductor in 11 (4 with that crowding), and nothing in 14. With O₂ or O₃ as the only co-reactant, all 12 processes of Co, Cu, Ni and W really gave oxides, but it gave the metal in 7. It was off by a mean 122 K (23% of the absolute temperature; +89 K with its sign) in 11 lowest reported temperatures of growth, most of all on the nitrides, against 79 K for guessing their median. In 11 temperatures of decomposition, many only bounds and none on Cu or Ni, it was off by 264 K (51%; +264 K), or 135 K (26%; +84 K) with graphite, against 66 K. Those figures count as 650 °C the 2 that didn't grow below that, and the 7 that didn't decompose (1 with graphite)."], "members": [{"member": "Mo(110)", "note": "No temperature can be given in RPBE. The precursor's carbon has no sink in the model's main runs, so any that stays shuts the face, and limits the growth by assumption. A lack of deposition by the precursor alone, or a window's upper end, is therefore no sign that it's stable. In the other limit, if its carbon can also become graphite with no barrier, which may be too easy, the precursor alone first goes on depositing at 525 °C in rev-vdW-DF2. Only bare C atoms and chains become graphite, so any other fragments can jam the face, and delay that by over 100 K. Near or below the simulated amounts of C*, CN*, NH* and N*, DFT's layers rebuild the face or react, so their saturation is unsure, and a real face may go on reacting.", "rev-vdW-DF2": 798.0, "r²SCAN+rVV10": 848.0, "optB88-vdW": 798.0}, {"member": "Mo(111)", "note": "No temperature can be given in RPBE. Perhaps lower in optB88-vdW. With shared crowding, 323 K. The precursor's carbon has no sink in the model's main runs, so any that stays shuts the face, and limits the growth by assumption. A lack of deposition by the precursor alone, or a window's upper end, is therefore no sign that it's stable. In the other limit, if its carbon can also become graphite with no barrier, which may be too easy, the precursor alone first goes on depositing at 225 °C in rev-vdW-DF2. Only bare C atoms and chains become graphite, so any other fragments can jam the face, and delay that by over 100 K. Near or below the simulated amounts of N*, DFT's layers rebuild the face or react, so their saturation is unsure, and a real face may go on reacting.", "rev-vdW-DF2": 498.0, "r²SCAN+rVV10": 523.0, "optB88-vdW": 323.0}, {"member": "Mo(321)", "note": "No temperature can be given in RPBE. With shared crowding, 323 K. In the model all sites are alike, and each fragment and top has the best place that was found, so on this face every site can act as the step's edge, and the terraces have no paths of their own. The precursor's carbon has no sink in the model's main runs, so any that stays shuts the face, and limits the growth by assumption. A lack of deposition by the precursor alone, or a window's upper end, is therefore no sign that it's stable. In the other limit, if its carbon can also become graphite with no barrier, which may be too easy, the precursor alone first goes on depositing at 300 °C in rev-vdW-DF2. Only bare C atoms and chains become graphite, so any other fragments can jam the face, and delay that by over 100 K. Near or below the simulated amounts of C* and N*, DFT's layers rebuild the face or react, so their saturation is unsure, and a real face may go on reacting.", "rev-vdW-DF2": 573.0, "r²SCAN+rVV10": 573.0, "optB88-vdW": 573.0}, {"member": "β-Mo₂N(001)", "note": "No temperature can be given in RPBE. With shared crowding, 448 K. On a nitride the model has only some of the states through which a real cycle may run, and the metal has to lose its halogens and organic ligands before it joins the film. That can decide the outcome, so a lack of growth may be false. The precursor's carbon has no sink in the model's main runs, so any that stays shuts the face, and limits the growth by assumption. A lack of deposition by the precursor alone, or a window's upper end, is therefore no sign that it's stable. In the other limit, if its carbon can also become graphite with no barrier, which may be too easy, the precursor alone first goes on depositing at 300 °C in rev-vdW-DF2. Only bare C atoms and chains become graphite, so any other fragments can jam the face, and delay that by over 100 K. Near or below the simulated amounts of C* and N*, DFT's layers rebuild the face or react, so their saturation is unsure, and a real face may go on reacting.", "rev-vdW-DF2": 573.0, "r²SCAN+rVV10": 548.0, "optB88-vdW": 548.0}], "agreement": {"margin": 25.0, "all methods": {"on_each_member's_sign": {"agree": 4, "disagree": 0}, "on_each_pair's_order": {"agree": 4, "disagree": 0, "too_close_to_tell": 2}}, "r²SCAN+rVV10 against rev-vdW-DF2": {"on_each_member's_sign": {"agree": 4, "disagree": 0}, "on_each_pair's_order": {"agree": 4, "disagree": 0, "too_close_to_tell": 2}, "mean_difference": 12.5, "mean_absolute_difference_as_percent_of_the_mean_size": 4.1, "mean_absolute_difference_in_changes_between_members_as_percent_of_their_mean_size": 27.8}, "optB88-vdW against rev-vdW-DF2": {"on_each_member's_sign": {"agree": 4, "disagree": 0}, "on_each_pair's_order": {"agree": 5, "disagree": 0, "too_close_to_tell": 1}, "mean_difference": -50.0, "mean_absolute_difference_as_percent_of_the_mean_size": 8.2, "mean_absolute_difference_in_changes_between_members_as_percent_of_their_mean_size": 61.1}}}, {"quantity": "the width of the film's window of self-limited growth up to 400 °C, in K (25 for each temperature in it)", "methods_and_checks": ["Our own mean-field simulations of thermal ALD on one face of the film, every 25 °C from 50 to 650 °C, with rate constants from plane-wave DFT: rev-vdW-DF2's structures and vibrations, and each functional's single points. Doses are 10 Pa of the precursor for 2 s and 100 Pa of each co-reactant for 10 s. optB88-vdW is close kin to rev-vdW-DF2, and RPBE has no dispersion, which can give a molecule a false barrier to landing. The model has only the film's own surface and buries free carbon only where a quantity says so, so it can miss the decomposition that ends a real window. It assumes that by-products never return, so that an uphill cycle can run, that a dose of Si or B limits itself, and that just one layer of a compound film can react in a cycle, and mixes freely. It also assumes that H and a co-reactant's own species don't crowd the precursor's, though in DFT's layers they do. Many windows rest on that, so a note gives rev-vdW-DF2's value with shared crowding where it differs. Each cycle has its own list of steps, whose choice can change a carbon-bearing precursor's growth hundreds of times, and decide whether there is any. A full layer can jam, since a step's products need their whole size in it, which can give a false lack of growth. Growth can be very sensitive to those sizes: making one residue 7% smaller cut one cycle's a hundredfold, and giving fragments that differ only in H their own sizes, in place of one, moved some onsets by over 200 K, in several functionals alike. Growth counts as the film's where it's near its composition, the precursor doesn't go on depositing with its residues, and no one foreign solid stays favoured, with over one atom a nm² of its foreign elements on the face, through all the doses (in unlimited growth, the precursor's) of the last cycle, or of most of the last ones where they swing. One usually is after some dose, so a real film may be impure. Growth doesn't count as self-limited where a longer dose of the precursor, or of a co-reactant with Al or Zn, was found to raise the deposit steeply, to several layers. All four functionals put every checked deposition from a halide, a carbonyl or RuO4 too far uphill, by about half of its enthalpy's mean size, so a lack of growth, or etching, may be false even where they agree. This model missed our pass mark against published processes (70% of each outcome right, and temperatures within 50 K, better than guessing their median and 75% in order). So did an earlier version, whose cases guided its changes. It ran at its own doses, on flat faces, and is fitted to no case, but wasn't built blind to any. Growth counted, self-limited or not, at any temperature that the paper tried, unless one foreign solid stayed favoured. The figures are rev-vdW-DF2's. Its new cases are too few for a pass. Of 6 processes that grew the metal, it grew it in 3, but all of those are just old cases with one more dose. In 6 that grew an oxide or a nitride, it grew no metal, but nothing else either. For 7 precursors, its temperatures of decomposition were a mean 219 K from the published ones (42% of the absolute temperature; +162 K with its sign), or 120 K (23%; +40 K) if their carbon can become graphite, against 85 K for guessing their median. Many of the published ones are only upper bounds, and one is disputed. On the old cases, which are no test of the changes, it grew the metal in 19 of the 24 that did (RPBE in 4, and rev-vdW-DF2 in 2 if every adsorbate crowds every other), and wrongly in 3 of the 11 that didn't. It was off by 78 K (16%; +58 K) in 18 lowest reported temperatures of growth, against 47 K for guessing, and by 267 K (50%; +255 K) in 8 of decomposition, or 126 K (24%; +37 K) with graphite, against 86 K. Temperatures outside 50 to 650 °C count as those ends, and without graphite 9 of the 15 precursors didn't decompose below 650 °C. Most of the processes that grew the metal burn the ligands of Ru, Rh or Ir, and none confirms the model's growth from a chloride, or of a silicide or an aluminide. The model also missed our pass mark on published processes for Co, Cu, Ni, Pt, W and four nitrides, with no silicide or aluminide among them. They were listed beforehand, but the model was then changed after runs on closely related cycles, and a few weren't calculated. In rev-vdW-DF2 it grew the metal in 13 of 15 that did (7 if every adsorbate crowds every other, and 4 in RPBE), though two of those were only a Cu precursor's own decomposition. The count stayed at 13 until more of nitrogen's steps were added, which made it 14, but that came after these results had been seen, so the gain is no test. It grew the metal in just 2 of 12 more that had been set aside as poorer tests. It grew a conducting nitride in 2 of 10 that did, and only from 450 °C. Of 28 that gave an oxide, another nitride or nothing, it wrongly grew the conductor in 11 (4 with that crowding), and nothing in 14. With O₂ or O₃ as the only co-reactant, all 12 processes of Co, Cu, Ni and W really gave oxides, but it gave the metal in 7. It was off by a mean 122 K (23% of the absolute temperature; +89 K with its sign) in 11 lowest reported temperatures of growth, most of all on the nitrides, against 79 K for guessing their median. In 11 temperatures of decomposition, many only bounds and none on Cu or Ni, it was off by 264 K (51%; +264 K), or 135 K (26%; +84 K) with graphite, against 66 K. Those figures count as 650 °C the 2 that didn't grow below that, and the 7 that didn't decompose (1 with graphite)."], "members": [{"member": "Mo(110)", "note": "The precursor's carbon has no sink in the model's main runs, so any that stays shuts the face, and limits the growth by assumption. A lack of deposition by the precursor alone, or a window's upper end, is therefore no sign that it's stable. In the other limit, if its carbon can also become graphite with no barrier, which may be too easy, the precursor alone first goes on depositing at 525 °C in rev-vdW-DF2. Only bare C atoms and chains become graphite, so any other fragments can jam the face, and delay that by over 100 K. Near or below the simulated amounts of C*, CN*, NH* and N*, DFT's layers rebuild the face or react, so their saturation is unsure, and a real face may go on reacting.", "rev-vdW-DF2": 0.0, "r²SCAN+rVV10": 0.0, "optB88-vdW": 0.0, "RPBE": 0.0}, {"member": "Mo(111)", "note": "The precursor's carbon has no sink in the model's main runs, so any that stays shuts the face, and limits the growth by assumption. A lack of deposition by the precursor alone, or a window's upper end, is therefore no sign that it's stable. In the other limit, if its carbon can also become graphite with no barrier, which may be too easy, the precursor alone first goes on depositing at 225 °C in rev-vdW-DF2. Only bare C atoms and chains become graphite, so any other fragments can jam the face, and delay that by over 100 K. Near or below the simulated amounts of N*, DFT's layers rebuild the face or react, so their saturation is unsure, and a real face may go on reacting.", "rev-vdW-DF2": 0.0, "r²SCAN+rVV10": 0.0, "optB88-vdW": 0.0, "RPBE": 0.0}, {"member": "Mo(321)", "note": "In the model all sites are alike, and each fragment and top has the best place that was found, so on this face every site can act as the step's edge, and the terraces have no paths of their own. The precursor's carbon has no sink in the model's main runs, so any that stays shuts the face, and limits the growth by assumption. A lack of deposition by the precursor alone, or a window's upper end, is therefore no sign that it's stable. In the other limit, if its carbon can also become graphite with no barrier, which may be too easy, the precursor alone first goes on depositing at 300 °C in rev-vdW-DF2. Only bare C atoms and chains become graphite, so any other fragments can jam the face, and delay that by over 100 K. Near or below the simulated amounts of C* and N*, DFT's layers rebuild the face or react, so their saturation is unsure, and a real face may go on reacting.", "rev-vdW-DF2": 0.0, "r²SCAN+rVV10": 0.0, "optB88-vdW": 0.0, "RPBE": 0.0}, {"member": "β-Mo₂N(001)", "note": "On a nitride the model has only some of the states through which a real cycle may run, and the metal has to lose its halogens and organic ligands before it joins the film. That can decide the outcome, so a lack of growth may be false. In rev-vdW-DF2 a deposit of another composition grows at 200 to 650 °C, which doesn't count as the film. At 200 °C the solids gain 1.0 N for each Mo. The precursor's carbon has no sink in the model's main runs, so any that stays shuts the face, and limits the growth by assumption. A lack of deposition by the precursor alone, or a window's upper end, is therefore no sign that it's stable. In the other limit, if its carbon can also become graphite with no barrier, which may be too easy, the precursor alone first goes on depositing at 300 °C in rev-vdW-DF2. Only bare C atoms and chains become graphite, so any other fragments can jam the face, and delay that by over 100 K. Near or below the simulated amounts of C* and N*, DFT's layers rebuild the face or react, so their saturation is unsure, and a real face may go on reacting.", "rev-vdW-DF2": 0.0, "r²SCAN+rVV10": 0.0, "optB88-vdW": 0.0, "RPBE": 0.0}], "agreement": {"margin": 25.0, "all methods but RPBE": {"on_each_member's_sign": {"agree": 0, "disagree": 0, "too_close_to_tell": 4}, "on_each_pair's_order": {"agree": 0, "disagree": 0, "too_close_to_tell": 6}}, "all methods": {"on_each_member's_sign": {"agree": 0, "disagree": 0, "too_close_to_tell": 4}, "on_each_pair's_order": {"agree": 0, "disagree": 0, "too_close_to_tell": 6}}, "r²SCAN+rVV10 against rev-vdW-DF2": {"on_each_member's_sign": {"agree": 0, "disagree": 0, "too_close_to_tell": 4}, "on_each_pair's_order": {"agree": 0, "disagree": 0, "too_close_to_tell": 6}, "mean_difference": 0.0, "mean_absolute_difference_as_percent_of_the_mean_size": null, "mean_absolute_difference_in_changes_between_members_as_percent_of_their_mean_size": null}, "optB88-vdW against rev-vdW-DF2": {"on_each_member's_sign": {"agree": 0, "disagree": 0, "too_close_to_tell": 4}, "on_each_pair's_order": {"agree": 0, "disagree": 0, "too_close_to_tell": 6}, "mean_difference": 0.0, "mean_absolute_difference_as_percent_of_the_mean_size": null, "mean_absolute_difference_in_changes_between_members_as_percent_of_their_mean_size": null}, "RPBE against rev-vdW-DF2": {"on_each_member's_sign": {"agree": 0, "disagree": 0, "too_close_to_tell": 4}, "on_each_pair's_order": {"agree": 0, "disagree": 0, "too_close_to_tell": 6}, "mean_difference": 0.0, "mean_absolute_difference_as_percent_of_the_mean_size": null, "mean_absolute_difference_in_changes_between_members_as_percent_of_their_mean_size": null}}}]}